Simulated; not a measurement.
{"material": "P-6m2 InSe(0001) on C2/m As₂Te₃(100)", "family": "junctions of semiconductors and insulators", "design": {"substrate": "As2Te3", "film": "InSe P-6m2", "fit": 1}, "method": "One abrupt interface between two stoichiometric slabs in vacuum, at 0 K, with the film strained to the substrate. Indices are on the axes of each space group's standard setting. Each crystal was relaxed beforehand in r²SCAN+rVV10 in VASP. The learned potential PET-MAD ranked its faces and endings, and with D3 chose the arrangement, and but for magnetic metals and some other magnets set the film's thinning and inner displacements and each slab's far face, which DFT holds as they are. r²SCAN+rVV10 in our DFT code (PAW, 480 eV, dipole correction) relaxed up to 6 Å on each side of the interface, and the same atoms of each slab alone, for up to three pairs of endings. The values are those of the pair with the highest work of separation less the cost of its two cuts, which is the potential's less what the bare slabs gain in DFT. Band edges are those of the unstrained bulk crystals in HSE06, plus any spin–orbit shift from r²SCAN in VASP, lined up by the atoms' potentials in each slab's middle, and followed to the interface along any field there.", "check_against_measurements": {"summary": "The valence offsets were compared with published measurements on 103 pairs, whatever face was measured, and the conduction offsets on 40, many of them derived from measured gaps. They were 0.91 and 0.93 eV off (root mean square). Half of the valence offsets were within 0.38 eV, but 19 missed by over 1 eV, and the worst by 3.9 eV. Sorted afterwards, those with a face that is said to be made neutral by a partly filled plane, or with a warning of a field, did no better than predicting no change, and those with a gap of over 6 eV were about 1.2 eV off. The work and the dipole are unchecked. About a fifth of the library was added after this comparison: most of its magnets, ordered alloys and semimetals, every crystal of over 24 atoms, and those with Pr, Nd or a noble gas.", "properties": {"valence offset": {"bar": "missed, with a mean error in a change of 0.92 eV, against a bar of 0.35 and 1.76 for predicting no change", "least_change_taken_as_resolved": "0.95 eV"}, "conduction offset": {"bar": "missed, with a mean error in a change of 0.70 eV, against a bar of 0.35 and 1.42 for predicting no change", "least_change_taken_as_resolved": "0.95 eV"}}}, "known_limit": "Our DFT code often warns that a k-mesh, which is shifted off Γ, lacks the crystal's symmetry. For 107 bulk crystals with that warning, the HSE06 gaps were within 0.1 eV of VASP's. Its effect on the slabs is untested.", "warnings": ["Spin–orbit coupling may close or invert As₂Te₃'s gap, which these edges don't allow for, so they may be out by a few tenths of an eV.", "Nothing tests how far the two crystals would react in time, or whether this interface could be grown. Other faces, endings or oxygen contents can give very different values."], "substrate": {"formula": "As2Te3", "space_group": "C2/m", "lattice_lengths_A": [14.653, 4.022, 10.022], "face": "(100)", "cells_in_the_ending": 1, "outer_planes_before_relaxing": "Te, AsTe at 1.3 Å, AsTe at 2.6 Å", "on_the_relaxed_bare_face": "each element's outermost atom lies at a depth of 0.0 Å for Te and 1.2 Å for As", "hse06_gap_eV": 0.67, "r2scan_rvv10_gap_without_spin_orbit_coupling_eV": 0.57, "spin_orbit_coupling_included": true, "bare_ionisation_energy_eV": 4.88, "bare_electron_affinity_eV": 4.22}, "film": {"formula": "InSe", "space_group": "P-6m2", "lattice_lengths_A": [4.026, 4.026, 16.891], "face": "(0001)", "cells_in_the_ending": 1, "outer_planes_before_relaxing": "Se, In at 1.3 Å", "on_the_relaxed_bare_face": "each element's outermost atom lies at a depth of 0.0 Å for Se and 1.3 Å for In", "note": "The lattice lengths are the unstrained crystal's, and the bare levels the strained film's.", "hse06_gap_eV": 1.1, "r2scan_rvv10_gap_without_spin_orbit_coupling_eV": 0.79, "spin_orbit_coupling_included": true, "bare_ionisation_energy_eV": 5.62, "bare_electron_affinity_eV": 4.52}, "fit": "6 cells of InSe(0001) on 2 of As₂Te₃(100), with [1-210] along [010], in 80.6 Å² and 176 atoms; the film is strained by −0.1% and −4.2% in the plane and +1.6% along its normal", "values": {"valence_offset_eV": -0.69, "conduction_offset_eV": -0.26, "work_of_separation_J_per_m2": 0.18, "shortest_distance_across_A": 3.55, "interface_dipole_eV": 0.05, "alignment": "staggered (type II), with the lower conduction edge in InSe and the higher valence edge in As₂Te₃"}, "standard_errors": {}, "definitions": {"valence_offset_eV": "The film's valence edge less the substrate's.", "conduction_offset_eV": "The film's conduction edge less the substrate's.", "work_of_separation_J_per_m2": "The energy to part the interface into two relaxed slabs, with the film still strained.", "shortest_distance_across_A": "The shortest distance between an atom of the substrate and one of the film.", "interface_dipole_eV": "How far joining raises the film's levels against the substrate's, from where a common vacuum level puts them."}, "search": ["the learned potential PET-MAD, with D3's dispersion, relaxed 32 placings, and has a work of separation of 0.19 J/m² for this one", "As₂Te₃ ends, before relaxing and in one cell of its face, in Te, AsTe at 1.3 Å, AsTe at 2.6 Å", "InSe ends, before relaxing and in one cell of its face, in Se, In at 1.3 Å"], "other_endings": [], "bonding": "shortest distance across 3.55 Å (Se–Te, the film's atom first); contacts within 1.17 times their covalent radii and 0.7 Å of both atoms' shortest: none", "structure": {"cell_A": [[4.022, 0.0, 0.0], [0.0, 20.045, 0.0], [0.0, 0.0, 76.8]], "symbols": "Te As Te As Te Te As Te As Te Te As Te As Te Te As Te As Te Te As Te As Te Te As Te As Te Te As Te As Te Te As Te As Te Te As Te As Te Te As Te As Te Te As Te As Te Te As Te As Te Te As Te As Te Te As Te As Te Te As Te As Te Te As Te As Te Se In In Se Se In In Se Se In In Se Se In In Se Se In In Se Se In In Se Se In In Se Se In In Se Se In In Se Se In In Se Se In In Se Se In In Se Se In In Se Se In In Se Se In In Se Se In In Se Se In In Se Se In In Se Se In In Se Se In In Se Se In In Se Se In In Se Se In In Se Se In In Se", "substrate_atoms": 80, "positions_from_the_learned_potential_A": [[2.01, 5.13, 7.19], [4.02, 6.5, 8.39], [4.01, 1.83, 8.61], [2.0, 3.48, 9.73], [2.0, 8.78, 10.04], [4.02, 5.36, 10.76], [4.01, 0.61, 11.07], [2.0, 2.27, 12.19], [2.01, 7.55, 12.36], [0.0, 8.96, 13.57], [4.02, 4.61, 14.56], [2.01, 6.02, 15.77], [2.01, 1.3, 15.94], [4.02, 2.95, 17.05], [4.02, 8.18, 17.32], [2.01, 4.8, 18.11], [2.01, 0.01, 18.38], [4.02, 1.66, 19.49], [4.02, 6.96, 19.66], [2.01, 8.37, 20.87], [2.01, 4.02, 21.86], [0.0, 5.43, 23.07], [4.02, 0.71, 23.25], [2.01, 2.36, 24.36], [2.01, 7.59, 24.62], [4.02, 4.21, 25.41], [0.0, 9.44, 25.68], [2.01, 1.07, 26.79], [2.01, 6.37, 26.97], [0.0, 7.78, 28.17], [4.02, 3.43, 29.17], [2.02, 4.79, 30.4], [2.01, 0.11, 30.55], [0.0, 1.73, 31.72], [0.0, 7.07, 31.97], [2.02, 3.6, 32.75], [2.01, 8.95, 32.99], [0.0, 0.46, 34.15], [0.01, 5.98, 34.35], [2.02, 7.42, 35.47], [2.01, 15.15, 7.19], [4.02, 16.53, 8.39], [4.01, 11.85, 8.61], [2.0, 13.51, 9.73], [2.0, 18.8, 10.04], [4.02, 15.39, 10.76], [4.01, 10.63, 11.07], [2.0, 12.29, 12.19], [2.01, 17.58, 12.36], [0.0, 18.98, 13.57], [4.02, 14.64, 14.56], [2.01, 16.04, 15.77], [2.01, 11.32, 15.94], [4.02, 12.97, 17.05], [4.02, 18.2, 17.32], [2.01, 14.82, 18.11], [2.01, 10.03, 18.38], [4.02, 11.68, 19.49], [4.02, 16.98, 19.66], [2.01, 18.39, 20.87], [2.01, 14.05, 21.86], [0.0, 15.45, 23.07], [4.02, 10.73, 23.25], [2.01, 12.38, 24.36], [2.01, 17.61, 24.62], [4.02, 14.23, 25.41], [0.0, 19.46, 25.68], [2.01, 11.09, 26.79], [2.01, 16.39, 26.97], [0.0, 17.8, 28.17], [4.02, 13.45, 29.17], [2.01, 14.85, 30.36], [2.01, 10.17, 30.49], [0.0, 11.79, 31.65], [0.0, 17.03, 31.91], [2.02, 13.63, 32.69], [2.01, 18.86, 33.0], [0.0, 10.59, 34.13], [0.0, 15.78, 34.23], [2.01, 17.14, 35.44], [0.05, 4.37, 69.61], [0.05, 6.64, 68.3], [0.04, 6.63, 65.51], [0.04, 4.37, 64.2], [2.06, 5.46, 61.02], [0.05, 4.39, 59.71], [0.04, 4.39, 56.93], [2.06, 5.47, 55.61], [0.04, 4.37, 52.44], [0.04, 6.63, 51.13], [0.04, 6.63, 48.35], [0.04, 4.37, 47.03], [2.06, 5.46, 43.86], [0.04, 4.39, 42.56], [0.05, 4.36, 39.79], [2.06, 5.43, 38.48], [2.06, 7.72, 69.61], [2.06, 9.98, 68.3], [2.05, 9.97, 65.51], [2.05, 7.71, 64.2], [0.05, 8.8, 61.02], [2.06, 7.73, 59.71], [2.06, 7.73, 56.93], [0.04, 8.81, 55.61], [2.05, 7.71, 52.44], [2.05, 9.97, 51.13], [2.05, 9.97, 48.35], [2.05, 7.71, 47.03], [0.05, 8.8, 43.86], [2.06, 7.73, 42.55], [2.06, 7.72, 39.77], [0.05, 8.8, 38.43], [0.05, 11.06, 69.61], [0.05, 13.32, 68.3], [0.04, 13.31, 65.51], [0.04, 11.05, 64.2], [2.06, 12.15, 61.02], [0.05, 11.07, 59.71], [0.04, 11.08, 56.93], [2.06, 12.15, 55.61], [0.04, 11.05, 52.44], [0.04, 13.31, 51.13], [0.04, 13.31, 48.35], [0.04, 11.05, 47.03], [2.06, 12.15, 43.86], [0.05, 11.07, 42.55], [0.04, 11.08, 39.74], [2.06, 12.15, 38.41], [2.06, 14.4, 69.61], [2.06, 16.66, 68.3], [2.05, 16.66, 65.51], [2.05, 14.39, 64.2], [0.05, 15.49, 61.02], [2.06, 14.41, 59.71], [2.06, 14.42, 56.93], [0.04, 15.49, 55.61], [2.05, 14.39, 52.44], [2.05, 16.65, 51.13], [2.05, 16.66, 48.35], [2.05, 14.39, 47.03], [0.05, 15.49, 43.86], [2.06, 14.41, 42.55], [2.06, 14.41, 39.75], [0.04, 15.49, 38.43], [0.05, 17.74, 69.61], [0.05, 20.0, 68.3], [0.04, 20.0, 65.51], [0.04, 17.73, 64.2], [2.06, 18.83, 61.02], [0.05, 17.75, 59.71], [0.04, 17.76, 56.93], [2.06, 18.83, 55.61], [0.04, 17.73, 52.44], [0.04, 19.99, 51.13], [0.04, 20.0, 48.35], [0.04, 17.73, 47.03], [2.06, 18.83, 43.86], [0.05, 17.75, 42.55], [0.05, 17.74, 39.77], [2.06, 18.86, 38.48], [2.06, 1.03, 69.61], [2.06, 3.3, 68.3], [2.05, 3.29, 65.51], [2.05, 1.03, 64.2], [0.05, 2.12, 61.02], [2.06, 1.05, 59.71], [2.06, 1.05, 56.93], [0.04, 2.13, 55.61], [2.05, 1.02, 52.44], [2.05, 3.29, 51.13], [2.05, 3.29, 48.35], [2.05, 1.03, 47.03], [0.05, 2.12, 43.86], [2.06, 1.05, 42.56], [2.06, 1.08, 39.78], [0.05, 2.12, 38.43]], "relaxed_positions_A": [[2.01, 5.13, 7.19], [4.02, 6.5, 8.39], [4.01, 1.83, 8.61], [2.0, 3.48, 9.73], [2.0, 8.78, 10.04], [4.02, 5.36, 10.76], [4.01, 0.61, 11.07], [2.0, 2.27, 12.19], [2.01, 7.55, 12.36], [0.0, 8.96, 13.57], [4.02, 4.61, 14.56], [2.01, 6.02, 15.77], [2.01, 1.3, 15.94], [4.02, 2.95, 17.05], [4.02, 8.18, 17.32], [2.01, 4.8, 18.11], [2.01, 0.01, 18.38], [4.02, 1.66, 19.49], [4.02, 6.96, 19.66], [2.01, 8.37, 20.87], [2.01, 4.02, 21.86], [0.0, 5.43, 23.07], [4.02, 0.71, 23.25], [2.01, 2.36, 24.36], [2.01, 7.59, 24.62], [4.02, 4.21, 25.41], [0.0, 9.44, 25.68], [2.01, 1.07, 26.79], [2.01, 6.37, 26.97], [0.0, 7.78, 28.17], [4.02, 3.43, 29.17], [2.01, 4.81, 30.4], [2.01, 0.13, 30.57], [0.0, 1.76, 31.7], [0.0, 7.07, 31.95], [2.01, 3.61, 32.74], [2.01, 8.94, 32.96], [0.0, 0.46, 34.13], [0.0, 5.96, 34.32], [2.01, 7.43, 35.43], [2.01, 15.15, 7.19], [4.02, 16.53, 8.39], [4.01, 11.85, 8.61], [2.0, 13.51, 9.73], [2.0, 18.8, 10.04], [4.02, 15.39, 10.76], [4.01, 10.63, 11.07], [2.0, 12.29, 12.19], [2.01, 17.58, 12.36], [0.0, 18.98, 13.57], [4.02, 14.64, 14.56], [2.01, 16.04, 15.77], [2.01, 11.32, 15.94], [4.02, 12.97, 17.05], [4.02, 18.2, 17.32], [2.01, 14.82, 18.11], [2.01, 10.03, 18.38], [4.02, 11.68, 19.49], [4.02, 16.98, 19.66], [2.01, 18.39, 20.87], [2.01, 14.05, 21.86], [0.0, 15.45, 23.07], [4.02, 10.73, 23.25], [2.01, 12.38, 24.36], [2.01, 17.61, 24.62], [4.02, 14.23, 25.41], [0.0, 19.46, 25.68], [2.01, 11.09, 26.79], [2.01, 16.39, 26.97], [0.0, 17.8, 28.17], [4.02, 13.45, 29.17], [2.01, 14.86, 30.37], [2.01, 10.18, 30.5], [0.0, 11.81, 31.63], [0.0, 17.05, 31.88], [2.01, 13.62, 32.69], [2.01, 18.87, 32.99], [0.0, 10.56, 34.11], [0.0, 15.77, 34.17], [2.01, 17.13, 35.4], [0.05, 4.38, 69.61], [0.05, 6.64, 68.3], [0.04, 6.63, 65.51], [0.04, 4.37, 64.2], [2.06, 5.46, 61.03], [0.05, 4.39, 59.71], [0.05, 4.39, 56.93], [2.06, 5.47, 55.61], [0.04, 4.37, 52.44], [0.04, 6.63, 51.13], [0.04, 6.63, 48.35], [0.04, 4.37, 47.03], [2.06, 5.46, 43.86], [0.05, 4.39, 42.56], [0.05, 4.36, 39.8], [2.06, 5.43, 38.49], [2.06, 7.72, 69.61], [2.06, 9.98, 68.3], [2.05, 9.97, 65.51], [2.05, 7.71, 64.2], [0.05, 8.8, 61.03], [2.06, 7.73, 59.71], [2.06, 7.74, 56.93], [0.05, 8.81, 55.61], [2.05, 7.71, 52.44], [2.05, 9.97, 51.13], [2.05, 9.97, 48.35], [2.05, 7.71, 47.03], [0.05, 8.8, 43.86], [2.06, 7.73, 42.55], [2.05, 7.72, 39.76], [0.04, 8.81, 38.45], [0.05, 11.06, 69.61], [0.05, 13.32, 68.3], [0.04, 13.32, 65.51], [0.04, 11.05, 64.2], [2.06, 12.15, 61.03], [0.05, 11.07, 59.71], [0.05, 11.08, 56.93], [2.06, 12.15, 55.61], [0.04, 11.05, 52.44], [0.04, 13.31, 51.13], [0.04, 13.32, 48.35], [0.04, 11.05, 47.03], [2.06, 12.15, 43.86], [0.05, 11.07, 42.54], [0.04, 11.08, 39.75], [2.05, 12.15, 38.42], [2.06, 14.4, 69.61], [2.06, 16.66, 68.3], [2.05, 16.66, 65.51], [2.05, 14.39, 64.2], [0.05, 15.49, 61.03], [2.06, 14.41, 59.71], [2.06, 14.42, 56.93], [0.05, 15.49, 55.61], [2.05, 14.39, 52.44], [2.05, 16.65, 51.13], [2.05, 16.66, 48.35], [2.05, 14.39, 47.03], [0.05, 15.49, 43.86], [2.06, 14.41, 42.54], [2.05, 14.41, 39.75], [0.04, 15.49, 38.44], [0.05, 17.74, 69.61], [0.05, 20.0, 68.3], [0.04, 20.0, 65.51], [0.04, 17.73, 64.2], [2.06, 18.83, 61.03], [0.05, 17.75, 59.71], [0.05, 17.76, 56.93], [2.06, 18.83, 55.61], [0.04, 17.73, 52.44], [0.04, 19.99, 51.13], [0.04, 20.0, 48.35], [0.04, 17.73, 47.03], [2.06, 18.83, 43.86], [0.05, 17.75, 42.55], [0.05, 17.75, 39.77], [2.06, 18.87, 38.49], [2.06, 1.03, 69.61], [2.06, 3.3, 68.3], [2.05, 3.29, 65.51], [2.05, 1.03, 64.2], [0.05, 2.12, 61.03], [2.06, 1.05, 59.71], [2.06, 1.05, 56.93], [0.05, 2.13, 55.61], [2.05, 1.02, 52.44], [2.05, 3.29, 51.13], [2.05, 3.29, 48.35], [2.05, 1.03, 47.03], [0.05, 2.12, 43.86], [2.06, 1.06, 42.56], [2.06, 1.09, 39.78], [0.05, 2.13, 38.43]], "largest_force_eV_per_A": 0.025}, "run_times": ["structure search with the learned potential PET-MAD and D3 (176 atoms): 340 s on 16 vCPUs (AMD EPYC).", "r²SCAN+rVV10 potentials and edges of a bulk crystal in our DFT code, 2 runs (8 to 10 atoms): 6 to 7 s each on 16 vCPUs (AMD EPYC).", "HSE06 band edges of a bulk crystal in our DFT code, 2 runs (8 to 10 atoms): 10 to 19 s each on 16 vCPUs (AMD EPYC).", "r²SCAN+rVV10 relaxation of a slab in our DFT code, 3 runs (80 to 176 atoms): 145 to 846 s each on 16 vCPUs (AMD EPYC, Intel Xeon).", "r²SCAN+rVV10 single point of a slab in our DFT code (176 atoms): 242 s on 60 vCPUs (Intel Xeon).", "r²SCAN+rVV10 single point of a slab in our DFT code, 2 runs (80 to 96 atoms): 136 to 209 s each on 16 vCPUs (AMD EPYC, Intel Xeon)."]}